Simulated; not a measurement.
{"material": "Fm-3m LaP(100) on P6₃mc AlN(10-10)", "family": "junctions of semiconductors and insulators", "design": {"substrate": "AlN", "film": "LaP", "fit": 1}, "method": "One abrupt interface between two stoichiometric slabs in vacuum, at 0 K, with the film strained to the substrate. Indices are on the axes of each space group's standard setting. Each crystal was relaxed beforehand in r²SCAN+rVV10 in VASP. The learned potential PET-MAD ranked its faces and endings, and with D3 chose the arrangement, and but for magnetic metals and some other magnets set the film's thinning and inner displacements and each slab's far face, which DFT holds as they are. r²SCAN+rVV10 in our DFT code (PAW, 480 eV, dipole correction) relaxed up to 6 Å on each side of the interface, and the same atoms of each slab alone, for up to three pairs of endings. The values are those of the pair with the highest work of separation less the cost of its two cuts, which is the potential's less what the bare slabs gain in DFT. Band edges are those of the unstrained bulk crystals in HSE06, plus any spin–orbit shift from r²SCAN in VASP, lined up by the atoms' potentials in each slab's middle, and followed to the interface along any field there.", "check_against_measurements": {"summary": "The valence offsets were compared with published measurements on 103 pairs, whatever face was measured, and the conduction offsets on 40, many of them derived from measured gaps. They were 0.91 and 0.93 eV off (root mean square). Half of the valence offsets were within 0.38 eV, but 19 missed by over 1 eV, and the worst by 3.9 eV. Sorted afterwards, those with a face that is said to be made neutral by a partly filled plane, or with a warning of a field, did no better than predicting no change, and those with a gap of over 6 eV were about 1.2 eV off. The work and the dipole are unchecked. About a fifth of the library was added after this comparison: most of its magnets, ordered alloys and semimetals, every crystal of over 24 atoms, and those with Pr, Nd or a noble gas.", "properties": {"valence offset": {"bar": "missed, with a mean error in a change of 0.92 eV, against a bar of 0.35 and 1.76 for predicting no change", "least_change_taken_as_resolved": "0.95 eV"}, "conduction offset": {"bar": "missed, with a mean error in a change of 0.70 eV, against a bar of 0.35 and 1.42 for predicting no change", "least_change_taken_as_resolved": "0.95 eV"}}}, "known_limit": "Our DFT code often warns that a k-mesh, which is shifted off Γ, lacks the crystal's symmetry. For 107 bulk crystals with that warning, the HSE06 gaps were within 0.1 eV of VASP's. Its effect on the slabs is untested.", "warnings": ["Nothing tests how far the two crystals would react in time, or whether this interface could be grown. Other faces, endings or oxygen contents can give very different values."], "caution": "Some of these results are doubtful; see the notes after them.", "substrate": {"formula": "AlN", "space_group": "P6_3mc", "lattice_lengths_A": [3.102, 3.102, 4.972], "face": "(10-10)", "cells_in_the_ending": 1, "outer_planes_before_relaxing": "AlN, AlN at 0.9 Å, AlN at 2.7 Å", "on_the_relaxed_bare_face": "each element's outermost atom lies at a depth of 0.0 Å for N and 0.2 Å for Al", "hse06_gap_eV": 5.64, "r2scan_rvv10_gap_without_spin_orbit_coupling_eV": 4.88, "spin_orbit_coupling_included": false, "bare_ionisation_energy_eV": 6.85, "bare_electron_affinity_eV": 1.21}, "film": {"formula": "LaP", "space_group": "Fm-3m", "lattice_lengths_A": [6.05, 6.05, 6.05], "face": "(100)", "cells_in_the_ending": 1, "outer_planes_before_relaxing": "LaP, LaP at 3.0 Å", "on_the_relaxed_bare_face": "each element's outermost atom lies at a depth of 0.0 Å for P and 0.0 Å for La", "note": "The lattice lengths are the unstrained crystal's, and the bare levels the strained film's.", "hse06_gap_eV": 0.07, "r2scan_rvv10_gap_without_spin_orbit_coupling_eV": 0.05, "spin_orbit_coupling_included": true, "bare_ionisation_energy_eV": 4.02, "bare_electron_affinity_eV": 3.95}, "fit": "5 cells of LaP(100) on 6 of AlN(10-10), with [001] along [1-210], in 92.5 Å² and 248 atoms; the film is strained by +2.5% and −1.4% in the plane and +0.2% along its normal", "values": {"valence_offset_eV": 2.25, "conduction_offset_eV": -3.32, "work_of_separation_J_per_m2": 1.1, "shortest_distance_across_A": 2.49, "interface_dipole_eV": -0.58, "alignment": "straddling (type I), with the lower conduction edge in LaP and the higher valence edge in LaP"}, "standard_errors": {}, "definitions": {"valence_offset_eV": "The film's valence edge less the substrate's.", "conduction_offset_eV": "The film's conduction edge less the substrate's.", "work_of_separation_J_per_m2": "The energy to part the interface into two relaxed slabs, with the film still strained.", "shortest_distance_across_A": "The shortest distance between an atom of the substrate and one of the film.", "interface_dipole_eV": "How far joining raises the film's levels against the substrate's, from where a common vacuum level puts them."}, "search": ["the learned potential PET-MAD, with D3's dispersion, relaxed 32 placings, and has a work of separation of 1.16 J/m² for this one", "AlN ends, before relaxing and in one cell of its face, in AlN, AlN at 0.9 Å, AlN at 2.7 Å", "LaP ends, before relaxing and in one cell of its face, in LaP, LaP at 3.0 Å"], "other_endings": [], "bonding": "shortest distance across 2.49 Å (P–Al, the film's atom first); contacts within 1.17 times their covalent radii and 0.7 Å of both atoms' shortest: P–Al 2.2 per nm² at 2.49–2.53 Å, La–N 4.3 per nm² at 2.51–3.05 Å, La–Al 4.3 per nm² at 3.06–3.22 Å", "structure": {"cell_A": [[-6.203, 0.0, 0.0], [-3.102, -14.915, 0.0], [0.0, 0.0, 53.76]], "symbols": "Al N Al N Al N Al N Al N Al N Al N Al N Al N Al N Al N Al N Al N Al N Al N Al N Al N Al N Al N Al N Al N Al N Al N Al N Al N Al N Al N Al N Al N Al N Al N Al N Al N Al N Al N Al N Al N Al N Al N Al N Al N Al N Al N Al N Al N Al N Al N Al N Al N Al N Al N Al N Al N Al N Al N Al N Al N Al N Al N Al N Al N Al N Al N Al N Al N Al N Al N Al N Al N Al N Al N Al N Al N Al N Al N Al N Al N Al N Al N Al N Al N Al N Al N Al N La P La P La P La P La P La P La P La P La P La P La P La P La P La P La P La P La P La P La P La P La P La P La P La P La P La P La P La P La P La P La P La P La P La P La P La P La P La P La P La P", "substrate_atoms": 168, "positions_from_the_learned_potential_A": [[-3.1, -5.11, 6.84], [-3.1, -6.86, 6.64], [-4.65, -7.44, 7.41], [-4.65, -9.34, 7.47], [-4.65, -4.99, 9.32], [-4.65, -6.88, 9.28], [-6.2, -7.45, 10.16], [-6.2, -9.36, 10.17], [-3.1, -4.98, 11.96], [-3.1, -6.88, 11.96], [-4.65, -7.47, 12.86], [-4.65, -9.36, 12.86], [-4.65, -4.98, 14.65], [-4.65, -6.88, 14.65], [-6.2, -7.47, 15.54], [-6.2, -9.36, 15.54], [-3.1, -4.98, 17.33], [-3.1, -6.88, 17.33], [-4.65, -7.47, 18.23], [-4.65, -9.36, 18.23], [-4.67, -4.98, 20.0], [-4.66, -6.87, 20.01], [-6.16, -7.48, 20.91], [-6.19, -9.37, 20.94], [-3.13, -4.94, 22.65], [-3.16, -6.84, 22.66], [-4.58, -7.6, 23.65], [-4.63, -9.44, 23.62], [-3.1, -0.13, 6.84], [-3.1, -1.88, 6.64], [-4.65, -2.47, 7.41], [-4.65, -4.37, 7.47], [-4.65, -0.02, 9.32], [-4.65, -1.91, 9.28], [-6.2, -2.48, 10.16], [-6.2, -4.39, 10.17], [-3.1, -0.01, 11.96], [-3.1, -1.91, 11.96], [-4.65, -2.49, 12.86], [-4.65, -4.39, 12.86], [-4.65, -0.01, 14.65], [-4.65, -1.91, 14.65], [-6.2, -2.49, 15.54], [-6.2, -4.39, 15.54], [-3.1, -0.01, 17.33], [-3.1, -1.91, 17.33], [-4.65, -2.49, 18.23], [-4.65, -4.39, 18.23], [-7.76, -14.91, 20.0], [-4.67, -1.89, 19.99], [-6.17, -2.51, 20.9], [-6.19, -4.4, 20.94], [-6.26, -14.9, 22.67], [-3.19, -1.87, 22.6], [-4.59, -2.54, 23.63], [-4.62, -4.39, 23.61], [-6.21, -5.11, 6.84], [-6.2, -6.86, 6.64], [-1.55, -7.44, 7.41], [-7.76, -9.34, 7.47], [-1.55, -4.99, 9.32], [-1.55, -6.88, 9.28], [-3.1, -7.45, 10.16], [-3.1, -9.36, 10.17], [-6.2, -4.98, 11.96], [-6.2, -6.88, 11.96], [-7.75, -7.47, 12.86], [-7.75, -9.36, 12.86], [-1.55, -4.98, 14.65], [-1.55, -6.88, 14.65], [-3.1, -7.47, 15.54], [-3.1, -9.36, 15.54], [-6.2, -4.98, 17.33], [-6.2, -6.88, 17.33], [-7.75, -7.47, 18.23], [-7.75, -9.36, 18.23], [-1.54, -4.97, 20.02], [-1.54, -6.88, 20.05], [-3.13, -7.48, 20.86], [-3.1, -9.36, 20.9], [-6.2, -4.95, 22.81], [-6.14, -6.86, 22.79], [-1.58, -7.53, 23.19], [-7.76, -9.28, 23.53], [-6.21, -0.13, 6.84], [-6.2, -1.88, 6.64], [-1.55, -2.47, 7.41], [-1.55, -4.37, 7.47], [-1.55, -0.02, 9.32], [-1.55, -1.91, 9.28], [-3.1, -2.48, 10.16], [-3.1, -4.39, 10.17], [-6.2, -0.01, 11.96], [-6.2, -1.91, 11.96], [-1.55, -2.49, 12.86], [-1.55, -4.39, 12.86], [-1.55, -0.01, 14.65], [-1.55, -1.91, 14.65], [-3.1, -2.49, 15.54], [-3.1, -4.39, 15.54], [-6.2, -0.01, 17.33], [-6.2, -1.91, 17.33], [-1.55, -2.49, 18.23], [-1.55, -4.39, 18.23], [-4.64, -14.91, 20.03], [-1.54, -1.91, 20.05], [-3.14, -2.5, 20.83], [-3.12, -4.39, 20.86], [-9.26, -14.89, 22.77], [-6.14, -1.89, 22.77], [-1.6, -2.54, 23.15], [-1.61, -4.3, 23.46], [-3.1, -10.08, 6.84], [-3.1, -11.83, 6.64], [-4.65, -12.41, 7.41], [-4.65, -14.31, 7.47], [-4.65, -9.97, 9.32], [-4.65, -11.85, 9.28], [-6.2, -12.43, 10.16], [-6.2, -14.33, 10.17], [-3.1, -9.95, 11.96], [-3.1, -11.85, 11.96], [-4.65, -12.44, 12.86], [-4.65, -14.34, 12.86], [-4.65, -9.95, 14.65], [-4.65, -11.85, 14.65], [-6.2, -12.44, 15.54], [-6.2, -14.34, 15.54], [-3.1, -9.95, 17.33], [-3.1, -11.85, 17.33], [-4.65, -12.44, 18.23], [-4.65, -14.34, 18.23], [-4.65, -9.96, 20.02], [-4.64, -11.85, 20.03], [-6.2, -12.44, 20.9], [-6.22, -14.33, 20.87], [-3.11, -9.94, 22.71], [-3.12, -11.84, 22.78], [-4.65, -12.68, 23.51], [-4.69, -14.48, 23.46], [-6.21, -10.08, 6.84], [-6.2, -11.83, 6.64], [-7.75, -12.41, 7.41], [-7.76, -14.31, 7.47], [-7.76, -9.97, 9.32], [-7.76, -11.85, 9.28], [-3.1, -12.43, 10.16], [-3.1, -14.33, 10.17], [-6.2, -9.95, 11.96], [-6.2, -11.85, 11.96], [-7.75, -12.44, 12.86], [-7.75, -14.34, 12.86], [-7.75, -9.95, 14.65], [-7.75, -11.85, 14.65], [-3.1, -12.44, 15.54], [-3.1, -14.34, 15.54], [-6.2, -9.95, 17.33], [-6.2, -11.85, 17.33], [-7.75, -12.44, 18.23], [-7.75, -14.34, 18.23], [-7.74, -9.94, 20.02], [-7.75, -11.84, 20.04], [-3.09, -12.45, 20.92], [-3.08, -14.33, 20.93], [-6.18, -9.96, 22.77], [-6.15, -11.86, 22.72], [-7.72, -12.36, 23.57], [-7.72, -14.22, 23.63], [-3.95, -7.91, 47.06], [-7.05, -7.91, 47.12], [-7.05, -7.92, 44.13], [-3.96, -7.91, 44.15], [-3.96, -7.92, 41.15], [-7.06, -7.92, 41.15], [-7.06, -7.92, 38.11], [-3.96, -7.92, 38.11], [-3.96, -7.92, 35.08], [-7.06, -7.92, 35.08], [-7.06, -7.92, 32.05], [-3.96, -7.92, 32.05], [-3.95, -7.89, 29.07], [-7.07, -7.97, 29.07], [-7.01, -7.98, 26.2], [-4.01, -7.69, 26.1], [-7.05, -10.89, 47.06], [-3.95, -10.89, 47.12], [-3.95, -10.9, 44.13], [-7.06, -10.9, 44.15], [-7.06, -10.9, 41.15], [-3.96, -10.9, 41.15], [-3.96, -10.9, 38.11], [-7.06, -10.9, 38.11], [-7.06, -10.9, 35.08], [-3.96, -10.9, 35.08], [-3.96, -10.9, 32.05], [-7.06, -10.9, 32.05], [-7.06, -10.96, 29.0], [-3.97, -10.82, 29.02], [-3.91, -10.66, 25.91], [-7.14, -11.14, 26.0], [-3.95, -1.95, 47.06], [-0.85, -1.95, 47.12], [-0.85, -1.95, 44.13], [-3.96, -1.95, 44.15], [-3.96, -1.96, 41.15], [-0.85, -1.96, 41.15], [-0.85, -1.96, 38.11], [-3.96, -1.96, 38.11], [-3.96, -1.96, 35.08], [-0.85, -1.96, 35.08], [-0.85, -1.96, 32.05], [-3.96, -1.96, 32.05], [-3.95, -1.97, 29.08], [-0.86, -1.92, 29.04], [-0.82, -2.0, 26.23], [-4.03, -2.0, 25.99], [-3.95, -13.88, 47.06], [-7.05, -13.88, 47.12], [-7.05, -13.88, 44.13], [-3.96, -13.88, 44.15], [-3.96, -13.89, 41.15], [-7.06, -13.89, 41.15], [-7.06, -13.89, 38.11], [-3.96, -13.89, 38.11], [-3.96, -13.89, 35.08], [-7.06, -13.89, 35.08], [-7.06, -13.89, 32.05], [-3.96, -13.89, 32.05], [-3.94, -13.82, 29.03], [-7.07, -13.93, 29.09], [-6.96, -14.0, 26.03], [-3.98, -13.52, 26.18], [-7.05, -4.93, 47.06], [-3.95, -4.93, 47.12], [-3.95, -4.93, 44.13], [-7.06, -4.93, 44.15], [-7.06, -4.94, 41.15], [-3.96, -4.94, 41.15], [-3.96, -4.94, 38.11], [-7.06, -4.94, 38.11], [-7.06, -4.94, 35.08], [-3.96, -4.94, 35.08], [-3.96, -4.94, 32.05], [-7.06, -4.94, 32.05], [-7.04, -4.95, 29.11], [-3.94, -4.9, 29.09], [-3.84, -4.88, 25.92], [-6.97, -5.03, 26.31]], "relaxed_positions_A": [[-3.1, -5.11, 6.84], [-3.1, -6.86, 6.64], [-4.65, -7.44, 7.41], [-4.65, -9.34, 7.47], [-4.65, -4.99, 9.32], [-4.65, -6.88, 9.28], [-6.2, -7.45, 10.16], [-6.2, -9.36, 10.17], [-3.1, -4.98, 11.96], [-3.1, -6.88, 11.96], [-4.65, -7.47, 12.86], [-4.65, -9.36, 12.86], [-4.65, -4.98, 14.65], [-4.65, -6.88, 14.65], [-6.2, -7.47, 15.54], [-6.2, -9.36, 15.54], [-3.1, -4.98, 17.33], [-3.1, -6.88, 17.33], [-4.65, -7.47, 18.23], [-4.65, -9.36, 18.23], [-4.65, -4.98, 20.01], [-4.65, -6.87, 20.01], [-6.16, -7.48, 20.91], [-6.18, -9.37, 20.94], [-3.11, -4.93, 22.71], [-3.14, -6.83, 22.69], [-4.59, -7.59, 23.67], [-4.62, -9.43, 23.63], [-3.1, -0.13, 6.84], [-3.1, -1.88, 6.64], [-4.65, -2.47, 7.41], [-4.65, -4.37, 7.47], [-4.65, -0.02, 9.32], [-4.65, -1.91, 9.28], [-6.2, -2.48, 10.16], [-6.2, -4.39, 10.17], [-3.1, -0.01, 11.96], [-3.1, -1.91, 11.96], [-4.65, -2.49, 12.86], [-4.65, -4.39, 12.86], [-4.65, -0.01, 14.65], [-4.65, -1.91, 14.65], [-6.2, -2.49, 15.54], [-6.2, -4.39, 15.54], [-3.1, -0.01, 17.33], [-3.1, -1.91, 17.33], [-4.65, -2.49, 18.23], [-4.65, -4.39, 18.23], [-7.75, -14.9, 20.01], [-4.65, -1.88, 19.98], [-6.15, -2.51, 20.89], [-6.18, -4.4, 20.93], [-6.25, -14.9, 22.7], [-3.19, -1.87, 22.62], [-4.59, -2.54, 23.65], [-4.61, -4.38, 23.64], [-6.21, -5.11, 6.84], [-6.2, -6.86, 6.64], [-1.55, -7.44, 7.41], [-7.76, -9.34, 7.47], [-1.55, -4.99, 9.32], [-1.55, -6.88, 9.28], [-3.1, -7.45, 10.16], [-3.1, -9.36, 10.17], [-6.2, -4.98, 11.96], [-6.2, -6.88, 11.96], [-7.75, -7.47, 12.86], [-7.75, -9.36, 12.86], [-1.55, -4.98, 14.65], [-1.55, -6.88, 14.65], [-3.1, -7.47, 15.54], [-3.1, -9.36, 15.54], [-6.2, -4.98, 17.33], [-6.2, -6.88, 17.33], [-7.75, -7.47, 18.23], [-7.75, -9.36, 18.23], [-1.53, -4.97, 20.03], [-1.53, -6.88, 20.05], [-3.12, -7.47, 20.88], [-3.1, -9.36, 20.92], [-6.17, -4.93, 22.81], [-6.12, -6.85, 22.76], [-1.55, -7.51, 23.21], [-7.74, -9.26, 23.53], [-6.21, -0.13, 6.84], [-6.2, -1.88, 6.64], [-1.55, -2.47, 7.41], [-1.55, -4.37, 7.47], [-1.55, -0.02, 9.32], [-1.55, -1.91, 9.28], [-3.1, -2.48, 10.16], [-3.1, -4.39, 10.17], [-6.2, -0.01, 11.96], [-6.2, -1.91, 11.96], [-1.55, -2.49, 12.86], [-1.55, -4.39, 12.86], [-1.55, -0.01, 14.65], [-1.55, -1.91, 14.65], [-3.1, -2.49, 15.54], [-3.1, -4.39, 15.54], [-6.2, -0.01, 17.33], [-6.2, -1.91, 17.33], [-1.55, -2.49, 18.23], [-1.55, -4.39, 18.23], [-4.64, -14.91, 20.04], [-1.53, -1.91, 20.05], [-3.14, -2.5, 20.84], [-3.11, -4.39, 20.88], [-9.23, -14.9, 22.76], [-6.1, -1.88, 22.72], [-1.57, -2.5, 23.11], [-1.57, -4.24, 23.44], [-3.1, -10.08, 6.84], [-3.1, -11.83, 6.64], [-4.65, -12.41, 7.41], [-4.65, -14.31, 7.47], [-4.65, -9.97, 9.32], [-4.65, -11.85, 9.28], [-6.2, -12.43, 10.16], [-6.2, -14.33, 10.17], [-3.1, -9.95, 11.96], [-3.1, -11.85, 11.96], [-4.65, -12.44, 12.86], [-4.65, -14.34, 12.86], [-4.65, -9.95, 14.65], [-4.65, -11.85, 14.65], [-6.2, -12.44, 15.54], [-6.2, -14.34, 15.54], [-3.1, -9.95, 17.33], [-3.1, -11.85, 17.33], [-4.65, -12.44, 18.23], [-4.65, -14.34, 18.23], [-4.64, -9.96, 20.03], [-4.64, -11.85, 20.03], [-6.19, -12.44, 20.92], [-6.21, -14.32, 20.89], [-3.1, -9.94, 22.75], [-3.11, -11.84, 22.78], [-4.62, -12.71, 23.56], [-4.66, -14.52, 23.45], [-6.21, -10.08, 6.84], [-6.2, -11.83, 6.64], [-7.75, -12.41, 7.41], [-7.76, -14.31, 7.47], [-7.76, -9.97, 9.32], [-7.76, -11.85, 9.28], [-3.1, -12.43, 10.16], [-3.1, -14.33, 10.17], [-6.2, -9.95, 11.96], [-6.2, -11.85, 11.96], [-7.75, -12.44, 12.86], [-7.75, -14.34, 12.86], [-7.75, -9.95, 14.65], [-7.75, -11.85, 14.65], [-3.1, -12.44, 15.54], [-3.1, -14.34, 15.54], [-6.2, -9.95, 17.33], [-6.2, -11.85, 17.33], [-7.75, -12.44, 18.23], [-7.75, -14.34, 18.23], [-7.74, -9.94, 20.04], [-7.74, -11.84, 20.04], [-3.09, -12.44, 20.93], [-3.07, -14.33, 20.92], [-6.16, -9.95, 22.79], [-6.13, -11.86, 22.75], [-7.72, -12.35, 23.58], [-7.72, -14.21, 23.65], [-4.15, -7.9, 47.15], [-7.25, -7.9, 47.21], [-7.25, -7.9, 44.22], [-4.16, -7.9, 44.24], [-4.15, -7.91, 41.24], [-7.26, -7.91, 41.24], [-7.26, -7.91, 38.2], [-4.15, -7.91, 38.2], [-4.15, -7.91, 35.17], [-7.26, -7.91, 35.17], [-7.26, -7.91, 32.14], [-4.15, -7.91, 32.14], [-4.14, -7.88, 29.15], [-7.26, -7.97, 29.14], [-7.22, -8.02, 26.26], [-4.18, -7.72, 26.16], [-7.25, -10.88, 47.15], [-4.15, -10.88, 47.21], [-4.15, -10.89, 44.22], [-7.26, -10.89, 44.24], [-7.26, -10.89, 41.24], [-4.15, -10.89, 41.24], [-4.15, -10.89, 38.2], [-7.26, -10.89, 38.2], [-7.26, -10.89, 35.17], [-4.15, -10.89, 35.17], [-4.15, -10.89, 32.14], [-7.26, -10.89, 32.14], [-7.25, -10.94, 29.08], [-4.16, -10.82, 29.1], [-4.15, -10.69, 26.02], [-7.32, -11.12, 26.06], [-4.15, -1.93, 47.15], [-1.05, -1.93, 47.21], [-1.05, -1.94, 44.22], [-4.16, -1.94, 44.24], [-4.15, -1.94, 41.24], [-1.05, -1.94, 41.24], [-1.05, -1.94, 38.2], [-4.15, -1.94, 38.2], [-4.15, -1.94, 35.17], [-1.05, -1.94, 35.17], [-1.05, -1.94, 32.14], [-4.15, -1.94, 32.14], [-4.16, -1.96, 29.14], [-1.06, -1.92, 29.03], [-1.04, -1.99, 26.19], [-4.24, -1.99, 26.05], [-4.15, -13.87, 47.15], [-7.25, -13.87, 47.21], [-7.25, -13.87, 44.22], [-4.16, -13.87, 44.24], [-4.15, -13.88, 41.24], [-7.26, -13.88, 41.24], [-7.26, -13.88, 38.2], [-4.15, -13.88, 38.2], [-4.15, -13.88, 35.17], [-7.26, -13.88, 35.17], [-7.26, -13.88, 32.14], [-4.15, -13.88, 32.14], [-4.15, -13.82, 29.07], [-7.27, -13.93, 29.16], [-7.23, -13.98, 26.12], [-4.19, -13.53, 26.17], [-7.25, -4.92, 47.15], [-4.15, -4.92, 47.21], [-4.15, -4.92, 44.22], [-7.26, -4.92, 44.24], [-7.26, -4.93, 41.24], [-4.15, -4.93, 41.24], [-4.15, -4.93, 38.2], [-7.26, -4.93, 38.2], [-7.26, -4.93, 35.17], [-4.15, -4.93, 35.17], [-4.15, -4.93, 32.14], [-7.26, -4.93, 32.14], [-7.24, -4.93, 29.15], [-4.14, -4.89, 29.18], [-4.11, -4.91, 26.05], [-7.21, -5.13, 26.32]], "largest_force_eV_per_A": 0.066}, "notes_on_the_results": {"warnings": ["r²SCAN all but closes LaP's gap, so its edges are less sure."]}, "run_times": ["structure search with the learned potential PET-MAD and D3 (248 atoms): 511 s on 16 vCPUs (AMD EPYC).", "r²SCAN+rVV10 potentials and edges of a bulk crystal in our DFT code, 2 runs (2 to 4 atoms): 4 to 5 s each on 16 vCPUs (AMD EPYC).", "HSE06 band edges of a bulk crystal in our DFT code, 2 runs (2 to 4 atoms): 6 to 8 s each on 16 vCPUs (AMD EPYC, Intel Xeon).", "r²SCAN+rVV10 relaxation of a slab in our DFT code, 3 runs (80 to 248 atoms): 133 to 1,809 s each on 16 vCPUs (AMD EPYC).", "r²SCAN+rVV10 single point of a slab in our DFT code, 3 runs (80 to 248 atoms): 54 to 262 s each on 16 vCPUs (AMD EPYC)."]}